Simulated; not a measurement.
{"series": "The slip by 1/2[1 -1 1] on (1 1 0) in bcc Ta, by normal strain", "what_changes": "the normal strain", "about": "These values are gathered from the members' own records, and the series may have further members that aren't given here. A pair of members is compared in the methods that have both. The methods disagree on it if two put it in opposite orders, each by more than any stated margin, and it's otherwise too close to tell if one is within that margin. Signs are counted likewise. A percentage is null where the mean size is within the margin. Agreement between methods doesn't show that they're right.", "quantities": [{"quantity": "the highest energy on the straight path, in mJ/m²", "methods_and_checks": [{"for": ["−3% of normal strain", "+3% of normal strain"], "about": "r²SCAN relaxed a member in the DFT code, with plane waves and PAW, and any other functional is a single point on that structure, scaled to its own volume but for HSE06 and TASK. The strain lies along the normal, with the plane's lattice held. Every functional's energy is at r²SCAN's constant normal stress, and counts the work done against that, which is most of the strain's effect, so their agreement on it says little. The energy of slip hasn't been checked against measurements. The effect of strain or of carriers hasn't been checked against measurements."}, {"for": ["none"], "about": "r²SCAN relaxed a member in the DFT code, with plane waves and PAW, and any other functional is a single point on that structure, scaled to its own volume but for HSE06 and TASK. The energy of slip hasn't been checked against measurements."}], "members": [{"member": "−3% of normal strain", "r2SCAN": 894.0, "PBEsol": 890.0, "RPBE": 824.0, "LDA": 895.0}, {"member": "none", "r2SCAN": 765.0, "PBEsol": 763.0, "RPBE": 695.0, "LDA": 767.0}, {"member": "+3% of normal strain", "r2SCAN": 652.0, "PBEsol": 653.0, "RPBE": 583.0, "LDA": 657.0}], "agreement": {"margin": 5.0, "all methods": {"on_each_member's_sign": {"agree": 3, "disagree": 0}, "on_each_pair's_order": {"agree": 3, "disagree": 0}}, "PBEsol against r2SCAN": {"on_each_member's_sign": {"agree": 3, "disagree": 0}, "on_each_pair's_order": {"agree": 3, "disagree": 0}, "mean_difference": -1.67, "mean_absolute_difference_as_percent_of_the_mean_size": 0.3, "mean_absolute_difference_in_changes_between_members_as_percent_of_their_mean_size": 2.1}, "RPBE against r2SCAN": {"on_each_member's_sign": {"agree": 3, "disagree": 0}, "on_each_pair's_order": {"agree": 3, "disagree": 0}, "mean_difference": -69.7, "mean_absolute_difference_as_percent_of_the_mean_size": 9.0, "mean_absolute_difference_in_changes_between_members_as_percent_of_their_mean_size": 0.4}, "LDA against r2SCAN": {"on_each_member's_sign": {"agree": 3, "disagree": 0}, "on_each_pair's_order": {"agree": 3, "disagree": 0}, "mean_difference": 2.67, "mean_absolute_difference_as_percent_of_the_mean_size": 0.3, "mean_absolute_difference_in_changes_between_members_as_percent_of_their_mean_size": 1.7}}}]}